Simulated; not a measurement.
{"material": "P-6m2 TaN(10-10) on R-3 In₆WO₁₂(11-20)", "family": "metals on semiconductors and insulators", "design": {"substrate": "In6WO12", "film": "TaN P-6m2", "fit": 1}, "method": "One abrupt interface between two stoichiometric slabs in vacuum, at 0 K, with the film strained to the substrate. Indices are on the axes of each space group's standard setting. Each crystal was relaxed beforehand in r²SCAN+rVV10 in VASP. The learned potential PET-MAD ranked its faces and endings, and with D3 chose the arrangement, and but for magnetic metals and some other magnets set the film's thinning and inner displacements and each slab's far face, which DFT holds as they are. r²SCAN+rVV10 in our DFT code (PAW, 480 eV, dipole correction) relaxed up to 6 Å on each side of the interface, and the same atoms of each slab alone, for up to three pairs of endings. The values are those of the pair with the highest work of separation less the cost of its two cuts, which is the potential's less what the bare slabs gain in DFT. Band edges are those of the unstrained bulk crystals in HSE06, plus any spin–orbit shift from r²SCAN in VASP, lined up by the atoms' potentials in each slab's middle, and followed to the interface along any field there.", "check_against_measurements": {"summary": "The barriers were compared with published measurements on 249 pairs, whatever face was measured and with a pair's two barriers related by its measured gap, and were 0.45 eV off for electrons and 0.53 for holes (root mean square), with the largest misses on wide gaps. Their differences between two substrates under one metal beat predicting none, though for electrons only narrowly without the gaps of over 5 eV, but those between two metals on one substrate didn't: they were 0.44 eV off against 0.38, though 70% of those measured at 0.2 eV or more had the right sign. The works were compared with those of 62 pairs, mostly from liquid drops on ceramics or glass and then raised by 28% (the median by which the solid metals' calculated surface energies exceed their liquids' measured surface tensions), and were 0.76 J/m² too high on average, most of all on nitrides, SiC and diamond, and their differences were worse than predicting none (1.04 against 0.54 J/m²). The dipole is unchecked. Where two metals' barriers were calculated to differ by 0.65 eV or more, the measured difference was typically a third of that, so a ranking of metals is the calculation's, and may not hold in real contacts. The 25 electron barriers that were calculated at 0.6 eV or less, with 1.5 eV or more for holes, were 0.5 eV too low on average. About a fifth of the library was added after this comparison: most of its magnets, ordered alloys and semimetals, every crystal of over 24 atoms, and those with Pr, Nd or a noble gas. Eleven electron barriers with those metals, seven of them Cr's, were then 0.77 eV off, or 0.43 without Cr on BN, which was 2.2 eV too low. Three more were stopped unfinished.", "properties": {"electron barrier": {"bar": "missed, with an error in a change of substrate of 0.63 eV, against a bar of 0.40 and 1.31 for predicting no change", "least_change_taken_as_resolved": "0.65 eV"}, "hole barrier": {"bar": "missed, with an error in a change of substrate of 0.80 eV, against a bar of 0.40 and 1.71 for predicting no change", "least_change_taken_as_resolved": "0.8 eV"}}, "failed": {"a barrier's change between two metals on one substrate": "an error of 0.44 eV, against a bar of 0.40 and 0.38 for predicting no change", "work of separation": "an error in a change of 1.04 J/m², against a bar of 0.45 and 0.54 for predicting no change"}}, "known_limit": "Against measurements of liquid metals on crystals with a gap, this method's works of separation did worse than predicting no change. They are those of ideal, clean faces, and can be many times the measured ones, above all on diamond, SiC and nitrides.", "warnings": ["Nothing tests how far the two crystals would react in time, or whether this interface could be grown. Other faces, endings or oxygen contents can give very different values."], "caution": "Some of these results are doubtful; see the notes after them.", "substrate": {"formula": "In6WO12", "space_group": "R-3", "lattice_lengths_A": [9.497, 9.497, 8.948], "face": "(11-20)", "cells_in_the_ending": 1, "outer_planes_before_relaxing": "InO, InO at 0.7 Å, InO₃ at 1.3 Å, O at 1.6 Å", "on_the_relaxed_bare_face": "each element's outermost atom lies at a depth of 0.0 Å for O, 0.3 Å for In and 1.8 Å for W", "hse06_gap_eV": 3.72, "r2scan_rvv10_gap_without_spin_orbit_coupling_eV": 2.7, "spin_orbit_coupling_included": true, "bare_ionisation_energy_eV": 6.9, "bare_electron_affinity_eV": 3.18}, "film": {"formula": "TaN", "space_group": "P-6m2", "lattice_lengths_A": [2.931, 2.931, 2.881], "face": "(10-10)", "cells_in_the_ending": 1, "outer_planes_before_relaxing": "N, Ta at 0.8 Å, N at 2.5 Å", "on_the_relaxed_bare_face": "each element's outermost atom lies at a depth of 0.0 Å for N and 0.6 Å for Ta", "note": "The lattice lengths are the unstrained crystal's, and the bare levels the strained film's.", "bare_work_function_eV": 5.39}, "fit": "6 cells of TaN(10-10) on 1 of In₆WO₁₂(11-20), with [1-21-6] along [1-10-1], in 49.1 Å² and 136 atoms; the film is strained by +1.8% and −4.8% in the plane and +0.6% along its normal", "values": {"electron_barrier_eV": 0.64, "hole_barrier_eV": 3.08, "work_of_separation_J_per_m2": 1.11, "shortest_distance_across_A": 1.87, "interface_dipole_eV": 1.56}, "standard_errors": {}, "definitions": {"electron_barrier_eV": "The substrate's conduction edge less the Fermi level.", "hole_barrier_eV": "The Fermi level less the substrate's valence edge.", "work_of_separation_J_per_m2": "The energy to part the interface into two relaxed slabs, with the film still strained.", "shortest_distance_across_A": "The shortest distance between an atom of the substrate and one of the film.", "interface_dipole_eV": "How far joining raises the film's levels against the substrate's, from where a common vacuum level puts them."}, "search": ["the learned potential PET-MAD, with D3's dispersion, relaxed 32 placings, and has a work of separation of 1.34 J/m² for this one", "In₆WO₁₂ ends, before relaxing and in one cell of its face, in InO, InO at 0.7 Å, InO₃ at 1.3 Å, O at 1.6 Å", "TaN ends, before relaxing and in one cell of its face, in N, Ta at 0.8 Å, N at 2.5 Å"], "other_endings": [], "bonding": "shortest distance across 1.87 Å (Ta–O, the film's atom first); contacts within 1.17 times their covalent radii and 0.7 Å of both atoms' shortest: Ta–O 2.0 per nm² at 1.87 Å, N–In 2.0 per nm² at 2.38 Å, Ta–In 2.0 per nm² at 2.92 Å", "structure": {"cell_A": [[6.242, 0.0, 0.0], [-1.965, 7.861, 0.0], [0.0, 0.0, 44.8]], "symbols": "In O O In O O In O O W O O In O O In O O In In O O In O O In O O W O O In O O In O O In In O O In O O In O O W O O In O O In O O In In O O In O O In O O W O O In O O In O O In Ta N Ta N Ta N Ta N Ta N Ta N Ta N Ta N Ta N Ta N Ta N Ta N Ta N Ta N Ta N Ta N Ta N Ta N Ta N Ta N Ta N Ta N Ta N Ta N Ta N Ta N Ta N Ta N Ta N Ta N", "substrate_atoms": 76, "positions_from_the_learned_potential_A": [[3.83, 1.02, 7.01], [1.07, 6.94, 6.73], [4.8, 2.82, 7.15], [-0.83, 7.38, 7.57], [1.91, 1.54, 7.48], [4.51, 5.46, 7.57], [2.42, 5.69, 7.88], [3.37, 7.83, 7.87], [0.69, 4.39, 7.99], [-0.94, 3.9, 8.55], [3.31, 3.83, 9.17], [1.12, 0.06, 9.64], [1.92, 2.17, 9.49], [-0.35, 2.43, 9.6], [2.12, 6.32, 9.84], [5.32, 0.31, 10.1], [-0.8, 4.95, 10.25], [3.44, 0.97, 10.62], [0.29, 6.83, 10.93], [3.08, 4.92, 11.13], [1.83, 3.04, 11.42], [3.91, 6.85, 11.82], [-0.04, 3.64, 12.07], [1.15, 5.54, 12.28], [5.6, 1.55, 12.48], [3.32, 1.81, 12.55], [4.17, 3.9, 12.57], [1.79, 0.23, 12.76], [6.24, 0.0, 13.42], [2.48, 7.63, 14.08], [0.11, 3.96, 14.27], [0.95, 6.05, 14.28], [-1.33, 6.31, 14.36], [3.13, 2.32, 14.55], [4.32, 4.22, 14.77], [0.37, 1.01, 15.02], [2.45, 4.84, 15.4], [1.27, 2.93, 15.63], [3.98, 1.0, 15.96], [0.85, 6.95, 16.18], [4.89, 2.92, 16.57], [-1.02, 7.57, 16.82], [2.13, 1.61, 17.03], [4.62, 5.48, 17.23], [2.34, 5.74, 17.3], [3.19, 7.83, 17.32], [0.81, 4.16, 17.51], [5.26, 3.93, 18.17], [3.47, 3.7, 18.83], [1.09, 0.03, 19.02], [1.93, 2.12, 19.03], [-0.34, 2.38, 19.11], [2.14, 6.25, 19.3], [5.3, 0.29, 19.51], [-0.64, 4.95, 19.78], [3.44, 0.9, 20.25], [0.29, 6.86, 20.37], [3.03, 4.91, 20.65], [1.85, 3.0, 20.95], [3.95, 6.82, 21.32], [-0.03, 3.65, 21.48], [1.16, 5.47, 21.75], [5.75, 1.57, 21.94], [3.2, 1.77, 22.17], [4.19, 3.8, 22.01], [1.81, 0.12, 22.38], [6.04, 0.04, 22.92], [2.3, 7.71, 23.33], [0.06, 4.02, 23.94], [0.71, 6.26, 23.59], [-1.39, 6.28, 23.86], [3.02, 2.62, 24.17], [4.19, 4.33, 24.07], [0.21, 0.9, 24.5], [2.38, 5.62, 24.86], [1.14, 2.62, 25.01], [1.16, 3.51, 38.07], [5.48, 2.85, 37.23], [0.44, 2.19, 35.53], [4.76, 1.54, 34.69], [1.15, 3.5, 32.98], [5.48, 2.85, 32.13], [0.44, 2.19, 30.42], [4.77, 1.52, 29.54], [5.97, 0.84, 27.77], [5.5, 2.87, 27.16], [3.56, 2.2, 38.07], [1.65, 1.54, 37.23], [2.85, 0.88, 35.53], [0.93, 0.23, 34.69], [3.56, 2.19, 32.98], [1.64, 1.54, 32.13], [2.84, 0.87, 30.42], [0.91, 0.23, 29.54], [0.24, 7.39, 27.86], [1.64, 1.57, 27.11], [4.99, 4.82, 38.07], [3.07, 4.16, 37.23], [4.27, 3.5, 35.53], [2.36, 2.85, 34.69], [4.98, 4.81, 32.98], [3.07, 4.16, 32.13], [4.28, 3.51, 30.43], [2.36, 2.86, 29.57], [3.58, 2.19, 27.8], [3.08, 4.14, 27.14], [0.17, 7.44, 38.07], [4.5, 6.78, 37.23], [-0.54, 6.12, 35.53], [3.78, 5.47, 34.69], [0.17, 7.43, 32.98], [4.49, 6.78, 32.13], [-0.54, 6.13, 30.44], [3.82, 5.44, 29.67], [4.92, 4.86, 27.89], [4.48, 6.75, 27.12], [2.58, 6.13, 38.07], [0.67, 5.47, 37.23], [1.87, 4.81, 35.53], [-0.05, 4.16, 34.69], [2.58, 6.12, 32.98], [0.66, 5.47, 32.13], [1.88, 4.84, 30.43], [-0.04, 4.17, 29.59], [1.14, 3.53, 27.87], [0.64, 5.47, 27.16], [5.97, 0.89, 38.07], [4.06, 0.23, 37.23], [3.29, 7.43, 35.53], [1.37, 6.78, 34.69], [5.97, 0.88, 32.98], [4.05, 0.23, 32.13], [3.27, 7.41, 30.41], [1.34, 6.8, 29.66], [2.55, 6.07, 26.64], [4.05, 0.2, 27.08]], "relaxed_positions_A": [[3.83, 1.02, 7.01], [1.07, 6.94, 6.73], [4.8, 2.82, 7.15], [-0.83, 7.38, 7.57], [1.91, 1.54, 7.48], [4.51, 5.46, 7.57], [2.42, 5.69, 7.88], [3.37, 7.83, 7.87], [0.69, 4.39, 7.99], [-0.94, 3.9, 8.55], [3.31, 3.83, 9.17], [1.12, 0.06, 9.64], [1.92, 2.17, 9.49], [-0.35, 2.43, 9.6], [2.12, 6.32, 9.84], [5.32, 0.31, 10.1], [-0.8, 4.95, 10.25], [3.44, 0.97, 10.62], [0.29, 6.83, 10.93], [3.08, 4.92, 11.13], [1.83, 3.04, 11.42], [3.91, 6.85, 11.82], [-0.04, 3.64, 12.07], [1.15, 5.54, 12.28], [5.6, 1.55, 12.48], [3.32, 1.81, 12.55], [4.17, 3.9, 12.57], [1.79, 0.23, 12.76], [6.24, 0.0, 13.42], [2.48, 7.63, 14.08], [0.11, 3.96, 14.27], [0.95, 6.05, 14.28], [-1.33, 6.31, 14.36], [3.13, 2.32, 14.55], [4.32, 4.22, 14.77], [0.37, 1.01, 15.02], [2.45, 4.84, 15.4], [1.27, 2.93, 15.63], [3.98, 1.0, 15.96], [0.85, 6.95, 16.18], [4.89, 2.92, 16.57], [-1.02, 7.57, 16.82], [2.13, 1.61, 17.03], [4.62, 5.48, 17.23], [2.34, 5.74, 17.3], [3.19, 7.83, 17.32], [0.81, 4.16, 17.51], [5.26, 3.93, 18.17], [3.47, 3.7, 18.83], [1.09, 0.03, 19.02], [1.93, 2.12, 19.03], [-0.34, 2.38, 19.11], [2.14, 6.25, 19.3], [5.3, 0.29, 19.51], [-0.6, 4.93, 19.76], [3.43, 0.91, 20.22], [0.27, 6.86, 20.4], [3.03, 4.93, 20.66], [1.85, 3.01, 20.94], [4.0, 6.81, 21.26], [-0.01, 3.65, 21.54], [1.17, 5.47, 21.76], [5.73, 1.55, 21.86], [3.22, 1.77, 22.15], [4.19, 3.82, 21.99], [1.84, 0.12, 22.35], [6.07, 0.05, 22.9], [2.35, 7.67, 23.32], [0.05, 4.0, 23.89], [0.73, 6.24, 23.62], [-1.37, 6.29, 23.84], [3.02, 2.62, 24.12], [4.17, 4.34, 24.06], [0.25, 0.98, 24.41], [2.38, 5.59, 24.87], [1.17, 2.67, 25.08], [1.15, 3.48, 38.07], [5.47, 2.83, 37.23], [0.43, 2.17, 35.53], [4.75, 1.51, 34.68], [1.14, 3.48, 32.98], [5.47, 2.82, 32.13], [0.43, 2.16, 30.41], [4.76, 1.49, 29.55], [5.97, 0.85, 27.79], [5.49, 2.84, 27.17], [3.55, 2.17, 38.07], [1.64, 1.52, 37.23], [2.84, 0.86, 35.53], [0.92, 0.2, 34.68], [3.55, 2.17, 32.98], [1.63, 1.51, 32.13], [2.84, 0.85, 30.43], [0.91, 0.2, 29.55], [0.21, 7.38, 27.9], [1.62, 1.54, 27.13], [4.98, 4.79, 38.07], [3.06, 4.14, 37.23], [4.27, 3.48, 35.53], [2.35, 2.82, 34.68], [4.98, 4.79, 32.98], [3.06, 4.13, 32.13], [4.26, 3.48, 30.44], [2.35, 2.83, 29.57], [3.57, 2.17, 27.82], [3.07, 4.12, 27.15], [0.16, 7.41, 38.07], [4.49, 6.76, 37.23], [-0.55, 6.1, 35.53], [3.77, 5.44, 34.68], [0.16, 7.41, 32.98], [4.49, 6.75, 32.13], [-0.55, 6.1, 30.46], [3.81, 5.42, 29.68], [4.93, 4.83, 27.92], [4.49, 6.74, 27.14], [2.57, 6.1, 38.07], [0.66, 5.45, 37.23], [1.86, 4.79, 35.53], [-0.06, 4.13, 34.68], [2.57, 6.1, 32.98], [0.65, 5.44, 32.13], [1.88, 4.82, 30.42], [-0.06, 4.14, 29.59], [1.14, 3.52, 27.87], [0.64, 5.45, 27.19], [5.96, 0.86, 38.07], [4.05, 0.21, 37.23], [3.28, 7.41, 35.53], [1.36, 6.75, 34.68], [5.96, 0.86, 32.98], [4.04, 0.2, 32.13], [3.27, 7.38, 30.4], [1.32, 6.78, 29.67], [2.56, 6.07, 26.68], [4.03, 0.19, 27.1]], "largest_force_eV_per_A": 0.047}, "notes_on_the_results": {"warnings": ["The joined cell has rearranged, moving an atom of Ta in TaN by 1.2 Å, and another search could end elsewhere."]}, "run_times": ["structure search with the learned potential PET-MAD and D3 (136 atoms): 358 s on 16 vCPUs (AMD EPYC).", "r²SCAN+rVV10 potentials and edges of a bulk crystal in our DFT code (19 atoms): 9 s on 16 vCPUs (Intel Xeon).", "HSE06 band edges of a bulk crystal in our DFT code (19 atoms): 12 s on 60 vCPUs (AMD EPYC).", "r²SCAN+rVV10 relaxation of a slab in our DFT code, 3 runs (60 to 136 atoms): 34 to 248 s each on 16 vCPUs (AMD EPYC).", "r²SCAN+rVV10 single point of a slab in our DFT code, 3 runs (60 to 136 atoms): 63 to 264 s each on 16 vCPUs (AMD EPYC)."]}